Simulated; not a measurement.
{"property": "how strain changes a point defect's energies", "host": "monoclinic HfO2", "formula": "HfO2", "defect": "Ba on a site of Hf paired with Sn on a site of Hf", "symbol": "Ba_Hf–Sn_Hf", "method": "Plane-wave PAW DFT, in a supercell of 144 sites with one k-point away from Γ, Gaussian smearing of 0.01 eV and no symmetry, at 0 K and without vibrations, dispersion or spin–orbit coupling. Each charge starts from its own lowest site, structure and spin, which a search of many sites, rebonded shapes and random moves had found in r²SCAN and HSE06, without strain and with an older build. HSE06 relaxed the atoms to 0.005 eV/Å without strain, and to 0.01 at each strain of the series. DD-r²SCAN and r²SCAN each moved the atoms again, without strain. Each method has its own lattice and elastic constants, and its cutoff's middle is 510 eV in HSE06, 570 eV in DD-r²SCAN and 570 eV in r²SCAN. DD-r²SCAN is a dielectric-dependent global hybrid on r²SCAN, whose 22.0% of exact exchange is the inverse of r²SCAN's optical permittivity. Each relaxed cell was searched for lower electronic states, with an open shell's net spin held. A strained one starts from the unstrained structure and magnetic order, so another form may come lower under strain. Dipoles come from the stress less the perfect supercell's, averaged over the defect's own symmetry. Charged formation energies have Kumagai and Oba's correction, with r²SCAN's static permittivity and its slope in the strain. Their dipoles take the band edge's own slope, in place of the program's estimated offset.", "known_error": "Against measurements, and as a share of their mean size, HSE06 missed the volumes of 12 dopants in Si, Ge, GaAs and diamond by 20% on average, the pressure shifts of 16 levels in Si, Ge, GaAs and InP by 19%, and the traceless dipoles of 6 defects in Si and diamond by 26%, with every clear sign right. Most of those levels' shifts are largely the band's own. No other host was checked, and so no oxide or nitride.", "definitions": "Strain and stress are positive in tension. The conventional cell's a lies along x and its b in the plane of x and y, and tensors are listed as xx, yy, zz, yz, xz and xy. The elastic dipole is minus the formation energy's slope in the strain, with the atoms' chemical potentials fixed. The relaxation volume is that energy's slope in the pressure, where 1 Å³ is 6.24 meV/GPa. It's the crystal's change of volume at a fixed number of sites. An atom's listed neighbours are only its nearest, and may leave out bonds that are over about a tenth longer. A charged defect's values depend on where its electrons go, and have the Fermi level tied to the valence band's top unless they name the conduction band. Where a strain splits either edge, dipoles and slopes take its mean, while the series takes the highest valence state and the lowest conduction one. Under biaxial strain the crystal is a film on the named plane with a free face, and under uniaxial stress a bar along the named direction with free sides, both by linear elasticity. The values hold only for the printed form and its copies under the host's symmetry. Any form on an unlike site or along an unlike bond wasn't strained, though it can lie close in energy and have slopes of the other sign.", "notes": ["By the search it can also take the charge -4, 0 and +1, at which it wasn't strained.", "All the methods share a supercell and k-point that needn't have the host's symmetry. Where an unpaired electron has nearly equal orbitals to choose from, that can pick one or turn the dipole.", "At a biaxial strain of -2% in HSE06, the charge -2 may have changed its form, as an atom moved 0.33 Å."], "host_crystal": {"space_group": "P2_1/c", "a_b_c_Å": {"HSE06": [5.127, 5.174, 5.302], "DD-r²SCAN": [5.102, 5.164, 5.274], "r²SCAN": [5.113, 5.182, 5.295]}, "β_in_HSE06_degrees": 99.6, "volume_per_atom_Å3": {"HSE06": 11.56, "DD-r²SCAN": 11.42, "r²SCAN": 11.53}, "bulk_modulus_GPa": {"HSE06": 209, "DD-r²SCAN": 202, "r²SCAN": 195}, "elastic_constants_in_HSE06_GPa": {"C11": 358, "C12": 180, "C13": 107, "C15": 45, "C22": 421, "C23": 174, "C25": -9, "C33": 305, "C35": 2, "C44": 97, "C46": -11, "C55": 101, "C66": 141}, "band_gap_eV": {"HSE06": 5.72, "DD-r²SCAN": 6.59, "r²SCAN": 4.59}, "gap_under_pressure_meV_per_GPa": {"HSE06": 0.4, "DD-r²SCAN": 7.8, "r²SCAN": 5.4}, "dipole_to_add_per_unit_charge_for_the_conduction_band_in_HSE06_eV": [0.9, 1.7, -2.1, 0.0, -2.7, 0.0]}, "states": [{"charge": -1, "net_spin_μB": 1, "structure_in_HSE06": {"point_group_within_0.04_Å": "1", "in_words": "One Sn has 6 O at 1.98 to 2.15 Å, and lies 0.30 Å from a site of Hf, which in the perfect crystal has 7 neighbours at a mean 2.15 Å. One Ba has 7 O at 2.36 to 2.71 Å and 1 Hf at 3.33 Å, and lies 0.43 Å from a site of Hf, which in the perfect crystal has 7 neighbours at a mean 2.15 Å. The host's other largest moves are O by 0.84 Å, O by 0.43 Å, O by 0.38 Å and O by 0.33 Å. The largest moments, in μB, are 0.50 on O and 0.40 on O.", "nearest_atoms_Å": ["Sn -1.31 -1.27 0.26", "Ba 1.30 1.27 -0.26", "O -0.91 0.34 -0.83", "O 0.53 -2.07 0.33", "O -2.39 -2.65 1.29", "O -2.00 -2.41 -1.32", "O -0.45 -0.33 1.90", "O -2.87 0.00 1.03", "O 0.43 3.36 0.37", "O 2.49 -0.14 1.27", "O 0.76 2.21 -2.54", "O 2.89 -0.18 -1.63", "O 2.81 2.66 1.40", "O 3.27 2.71 -1.46", "O -2.69 0.19 -1.84", "Hf -0.90 1.15 -2.75"]}, "Bader_charges_and_volumes_in_HSE06": "Sn +2.61 e and 9.7 Å³; Ba +1.57 e and 19.7 Å³; the perfect host's Hf +2.77 e and 9.8 Å³; the perfect host's O -1.39 e and 12.5 Å³", "elastic_dipole_eV": {"HSE06": [29.1, 28.1, 23.7, -1.2, 5.5, -6.9], "DD-r²SCAN": [29.4, 28.5, 23.7, -1.3, 6.2, -6.8], "r²SCAN": [29.2, 28.0, 23.1, -1.2, 6.4, -6.6]}, "relaxation_volume_Å3": {"HSE06": 19.5, "DD-r²SCAN": 19.7, "r²SCAN": 20.1}, "relaxation_volume_with_the_Fermi_level_at_the_conduction_band_Å3": {"HSE06": 19.5, "DD-r²SCAN": 18.4, "r²SCAN": 19.3}, "slopes_of_the_formation_energy": {"meV_per_%_of_biaxial_strain": {"(0 0 1)": {"HSE06": -336, "DD-r²SCAN": -335, "r²SCAN": -332}}, "meV_per_%_of_strain_under_uniaxial_stress": {"[1 0 0]": {"HSE06": -126, "DD-r²SCAN": -131, "r²SCAN": -129}}}}, {"charge": -2, "net_spin_μB": 0, "structure_in_HSE06": {"point_group_within_0.1_Å": "1", "in_words": "One Sn has 6 O at 1.93 to 2.15 Å, and lies 0.22 Å from a site of Hf, which in the perfect crystal has 7 neighbours at a mean 2.15 Å. One Ba has 7 O at 2.37 to 2.63 Å and 1 Hf at 3.36 Å, and lies 0.28 Å from a site of Hf, which in the perfect crystal has 7 neighbours at a mean 2.15 Å. The host's other largest moves are O by 0.56 Å, O by 0.48 Å, O by 0.41 Å and O by 0.35 Å.", "nearest_atoms_Å": ["Sn -1.36 -1.28 0.23", "Ba 1.36 1.28 -0.24", "O -0.71 0.25 -0.75", "O 0.42 -2.19 0.41", "O -2.07 -2.49 -1.29", "O -2.46 -2.69 1.30", "O -0.56 -0.44 1.98", "O -2.94 -0.06 1.04", "O 0.35 3.31 0.42", "O 2.41 -0.22 1.32", "O 2.83 -0.26 -1.62", "O 0.67 2.15 -2.49", "O 2.77 2.63 1.47", "O 3.23 2.67 -1.45", "O -2.86 0.10 -1.83", "Hf -1.01 1.01 -2.60"]}, "Bader_charges_and_volumes_in_HSE06": "Sn +2.61 e and 9.7 Å³; Ba +1.55 e and 19.4 Å³", "elastic_dipole_eV": {"HSE06": [37.7, 26.5, 23.7, -0.4, 7.8, -6.8], "DD-r²SCAN": [38.6, 26.6, 24.2, -0.6, 8.6, -6.8], "r²SCAN": [37.6, 26.2, 23.0, -0.6, 8.6, -6.4]}, "relaxation_volume_Å3": {"HSE06": 21.7, "DD-r²SCAN": 22.4, "r²SCAN": 22.4}, "relaxation_volume_with_the_Fermi_level_at_the_conduction_band_Å3": {"HSE06": 21.6, "DD-r²SCAN": 19.9, "r²SCAN": 20.7}, "slopes_of_the_formation_energy": {"meV_per_%_of_biaxial_strain": {"(0 0 1)": {"HSE06": -397, "DD-r²SCAN": -395, "r²SCAN": -392}}, "meV_per_%_of_strain_under_uniaxial_stress": {"[1 0 0]": {"HSE06": -207, "DD-r²SCAN": -218, "r²SCAN": -208}}}}], "levels": [{"transition": "(-1/-2)", "above_the_valence_band_eV": {"HSE06": 1.73, "DD-r²SCAN": 2.22, "r²SCAN": 1.11}, "growth_of_its_distance_from_the_valence_band_meV_per_GPa": {"HSE06": 14, "DD-r²SCAN": 17, "r²SCAN": 14}, "growth_of_its_distance_from_the_conduction_band_meV_per_GPa": {"HSE06": -13, "DD-r²SCAN": -9, "r²SCAN": -9}}], "agreement_of_the_methods": "Each of the defect's volumes and slopes has 3 methods. Of the 10 that aren't close to zero, they agree on every sign, and their range is a median 4% of the largest size. They agree on the order of the charges' volumes.", "series_in_HSE06": {"hydrostatic_pressure": {"volume_change_%": [-1.5, 0.0, 1.5], "pressure_GPa": [3.05, 0.0, -3.16], "band_gap_eV": [5.732, 5.718, 5.723], "charge_-1": {"change_in_formation_energy_meV": [374, 0, -388], "mean_distance_from_Sn_to_its_6_nearest_O_Å": [2.047, 2.051, 2.057], "mean_distance_from_Ba_to_its_5_nearest_O_Å": [2.448, 2.458, 2.471]}, "charge_-2": {"change_in_formation_energy_meV": [416, 0, -422], "mean_distance_from_Sn_to_its_6_nearest_O_Å": [2.057, 2.059, 2.064], "mean_distance_from_Ba_to_its_7_nearest_O_Å": [2.481, 2.489, 2.501]}, "(-1/-2)_above_the_valence_band_eV": [1.768, 1.726, 1.692]}, "biaxial_strain_on_(0 0 1)": {"strain_%": [-2.0, -1.0, 0.0, 1.0, 2.0], "stress_GPa": [-8.91, -4.41, 0.0, 4.24, 8.28], "volume_change_per_unit_strain": 1.08, "band_gap_eV": [5.882, 5.782, 5.718, 5.67, 5.63], "rise_of_the_valence_top_beyond_its_mean_slope_meV": [-37, -8, 0, -7, -28], "charge_-1": {"change_in_formation_energy_meV": [692, 339, 0, -334, -665], "mean_distance_from_Sn_to_its_6_nearest_O_Å": [2.036, 2.044, 2.051, 2.058, 2.065], "mean_distance_from_Ba_to_its_5_nearest_O_Å": [2.429, 2.444, 2.458, 2.474, 2.49]}, "charge_-2": {"change_in_formation_energy_meV": [817, 406, 0, -390, -766], "mean_distance_from_Sn_to_its_6_nearest_O_Å": [2.042, 2.05, 2.059, 2.067, 2.075], "mean_distance_from_Ba_to_its_7_nearest_O_Å": [2.474, 2.479, 2.489, 2.5, 2.512]}, "(-1/-2)_above_the_valence_band_eV": [1.851, 1.793, 1.726, 1.67, 1.625]}, "uniaxial_stress_along_[1 0 0]": {"strain_%": [-1.0, 0.0, 1.0], "stress_GPa": [-2.48, 0.0, 2.59], "volume_change_per_unit_strain": 0.49, "band_gap_eV": [5.737, 5.718, 5.7], "charge_-1": {"change_in_formation_energy_meV": [118, 0, -134], "mean_distance_from_Sn_to_its_6_nearest_O_Å": [2.05, 2.051, 2.053], "mean_distance_from_Ba_to_its_5_nearest_O_Å": [2.457, 2.458, 2.461]}, "charge_-2": {"change_in_formation_energy_meV": [199, 0, -212], "mean_distance_from_Sn_to_its_6_nearest_O_Å": [2.058, 2.059, 2.06], "mean_distance_from_Ba_to_its_7_nearest_O_Å": [2.487, 2.489, 2.493]}, "(-1/-2)_above_the_valence_band_eV": [1.807, 1.726, 1.648]}}, "run_times": ["HSE06 relaxation and search for lower states of the perfect supercell, in the DFT code (144 atoms): 42 s on one H200.", "HSE06 relaxation and search for lower states, in the DFT code, 2 runs (144 atoms): 43 to 45 s each on one H100.", "HSE06 relaxations and searches for lower states under strain of the perfect supercell, in the DFT code, 2 runs (144 atoms): 76 to 92 s each on one H200.", "HSE06 relaxations and searches for lower states under strain of the perfect supercell, in the DFT code (144 atoms): 138 s on one H100.", "HSE06 relaxations and searches for lower states under strain, in the DFT code, 2 runs (144 atoms): 282 to 296 s each on one H100.", "DD-r²SCAN relaxation and search for lower states of the perfect supercell, in the DFT code (144 atoms): 56 s on one H200.", "DD-r²SCAN relaxation and search for lower states, in the DFT code, 2 runs (144 atoms): 58 to 62 s each on one H100.", "r²SCAN relaxation and search for lower states of the perfect supercell, in the DFT code (144 atoms): 178 s on 16 vCPUs (AMD EPYC).", "r²SCAN relaxation and search for lower states, in the DFT code, 2 runs (144 atoms): 304 to 335 s each on 16 vCPUs (AMD EPYC 9755)."]}